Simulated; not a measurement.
{"reaction": "IrCp(CO) + HCl → IrHCpCl(CO)", "what": "Oxidative addition in the gas: the metal inserts into the Cl–H bond of HCl.", "abbreviations": {"Cp": "cyclopentadienyl, C5H5"}, "about": "One reaction of two uncharged molecules in the gas. The first is a precursor for atomic layer or chemical vapour deposition, a fragment of one or the product of its earlier exchanges, and the other a co-reactant, etchant, by-product or radical that it may meet. Such reactions run where doses overlap, and are only analogues of those on a surface. The reaction was listed by rule, so the same pair may react faster in another way, and its molecules may never have been made. Each is taken as a monomer, though some, such as BH3 and many of Al's, dimerise. Formulas show which atoms are joined, and no multiple bonds.", "method": {"program": "PySCF 2.15.1, in Gaussian basis sets with density fitting. Elements beyond Kr have scalar-relativistic core potentials, and lighter ones no relativity.", "search": "The learned potential OrbMol-v2 searched each molecule's shapes, conformers and spins. It sought the path from random guesses with the bonds half made, and by drawing the free molecules together, and followed each saddle down on both sides. Isomers of one complex are taken to interconvert freely.", "structures": "The lowest few forms of each molecule and the lowest path's saddles were relaxed in ωB97X-D3(BJ), in def2-TZVP with def2-SVP on C and H. So were that path's intermediates, and the reactants' complex and the deepest one where the potential binds them by over 34 kJ/mol, in one whole spin. That functional also gave the harmonic vibrations (by finite differences), the dipoles, the Mayer bond orders and the Hirshfeld charges, whose free atoms are spherical, spin-restricted Hartree–Fock ones.", "energies": "Single points on those structures in def2-TZVPD, with no counterpoise correction. ωB97M-V is the main method, and each molecule has the spin that is lowest in it. Open shells are unrestricted, and so is a singlet saddle, pair's complex or molecule with a partly filled d shell, where ωB97X-D3(BJ) finds that lower. Those states were tested for stability only in that functional, from which the others start. The d⁰ molecules of Cr, Ru and Os were tested too, unless a doubt says otherwise, but are taken as open shells only where all four functionals prefer that by 8 kJ/mol or more, since exact exchange favours it. Other singlet molecules are restricted and untested. r²SCAN has no exact exchange, and usually puts barriers too low. Spin–orbit coupling is left out, but for the levels of free O, OH and halogen atoms, which are from separate first-order PBE0 runs in our DFT code.", "CCSD(T)": "On restricted Hartree–Fock orbitals with a frozen core, in def2-TZVPP, plus MP2's change on going to def2-QZVPP. It isn't extrapolated to a complete basis. Transition metals' outer s and p shells, and the d shells of Ga to Br and In to I, are correlated in these valence bases with no counterpoise correction, which overbinds their saddles and complexes (by up to 26 kJ/mol, or 39%, in a few tests in MP2).", "thermal_terms": "Ideal gases at 1 bar, of rigid rotors with unscaled harmonic vibrations, each in one conformer. The entropy of modes under about 100 cm⁻¹ is damped by Grimme's formula. All the methods share these terms.", "rates": "Transition-state theory from the free reactants over each saddle, with Eckart's tunnelling. That is in series with their meeting, as hard spheres 5 Å across, and with the products' parting, by detailed balance with such a meeting (or for a single product, with its falling apart at kT/h). They're forward rates, in the limit of high pressure, with any complex in a steady state. An error of 10 kJ/mol changes one eightfold at 300 °C. The shared entropies' error can be tenfold too, and isn't in the spread."}, "known_errors": ["Against measurements on small molecules, ωB97M-V missed three of our five marks. Its reaction enthalpies are off by 7 kJ/mol on average (8%) in 27 cases with no transition metal, which passed, and by 20 (24%) in 14 with one, which missed. Its 16 rates of abstraction are off threefold on average, which passed. Its 12 other rates are off twentyfold, and their changes between like cases by 106%, which missed. The worst are its only two of transition metals: Ti(NMe2)4 with NH3 is ten million times too slow, for no known reason, and Fe(CO)4 with H2, which changes spin, 20,000 times too fast. Its 20 activation energies are off by 7 kJ/mol (42%), which missed. In that order CCSD(T), which lacks that Ti case, is off by 6%, 16%, elevenfold, eightfold and 21%. Four more cases have no calculated rate. Nearly all the rates are of silanes and germanes, and none is of Mo, W, Ru, Rh or Ir, nor of an exchange between centres, a silylation, an addition to an oxo or a transfer of O.", "In 47 random cases with a rate, most of them small, a separate search from other random starts gave one over ten times higher in 1 (2%), by 300,000 times, and over ten times lower in 2.", "DFT refines only the potential's lowest saddle for a stage, unless that fails. "], "molecules": {"IrCp(CO)": {"spin": "triplet", "other_spins_over_it_kJ_mol": {"singlet, as one determinant that mixes spins (⟨S²⟩ is 0.56 in ωB97M-V), so the pure spin's gap can be twice this": {"ωB97M-V": 9.7, "PW6B95-D3(BJ)": 6.1, "PBE0-D3(BJ)": 8.6, "r²SCAN-D4": 11.7}}, "charges_e": ["Ir +0.03"], "dipole_D": 2.92, "symmetry_number": 1}, "HCl": {"spin": "singlet", "reacting_bonds": ["Cl–H 1.28 Å, order 0.99"], "charges_e": ["Cl -0.13"], "dipole_D": 1.26, "symmetry_number": 1}, "IrHCpCl(CO)": {"spin": "singlet", "reacting_bonds": ["Ir–Cl 2.34 Å, order 0.79", "Ir–H 1.57 Å, order 0.86"], "charges_e": ["Ir +0.15"], "dipole_D": 5.84, "symmetry_number": 1}}, "the_parted_bond_in_the_product": "Cl–H 2.67 Å, order 0.00", "reaction_enthalpy_at_298_K_kJ_mol": {"ωB97M-V": -234.9, "PW6B95-D3(BJ)": -228.5, "PBE0-D3(BJ)": -232.3, "r²SCAN-D4": -230.3, "CCSD(T)": -243.2, "range": "14.7 kJ/mol, 6% of their mean size", "signs": "agree"}, "of_which_zero_point_kJ_mol": 12.4, "reaction_entropy_at_298_K_J_mol_K": -157.8, "ωB97M-V_reaction_free_energy_at_1_bar_kJ_mol": {"100 °C": -175.8, "200 °C": -159.6, "300 °C": -143.5, "400 °C": -127.4}, "paths": [{"whole_spin": "singlet", "tries": 80, "path": "The lowest found. A lower one may exist.", "stages": [{"no_barrier": "On the potential the free reactants can fall together into the product with no barrier. ωB97X-D3(BJ) single points at 23 places on that approach, from +11 to -264 kJ/mol over those molecules in their lowest spins, show none over 4 kJ/mol, though one between two of them wouldn't show, and that functional and basis tend to bind more than ωB97M-V does."}]}, {"whole_spin": "triplet", "tries": 176, "path": "The lowest found. A lower one may exist.", "stages": [{"saddle_between": "the reactants' complex and the product, by descents on the potential, whose saddle is like this one", "imaginary_mode_cm-1": "263i", "enthalpy_over_the_free_reactants_at_298_K_kJ_mol": {"ωB97M-V": 20.7, "PBE0-D3(BJ)": 7.3, "r²SCAN-D4": -2.1, "range": "22.8 kJ/mol, 227% of their mean size", "signs": "differ"}, "of_which_zero_point_kJ_mol": 1.6, "entropy_at_298_K_J_mol_K": -140.5, "parting": ["Cl–H 1.89 Å, order 0.25"], "forming": ["Ir–Cl 2.89 Å, order 0.35", "Ir–H 1.64 Å, order 0.69"], "charge_on_the_first_reactants_atoms_e": 0.27, "spin_on_them": 1.38, "structure_Å": "Ir 0.00 0.00 0.00; C 2.06 0.50 0.75; H 2.33 0.45 1.81; C 1.56 1.66 0.06; H 1.39 2.65 0.50; C 1.36 1.30 -1.30; H 0.97 1.95 -2.08; C 1.70 -0.08 -1.45; H 1.66 -0.65 -2.38; C 2.19 -0.56 -0.19; H 2.51 -1.57 0.02; C -1.20 0.19 1.42; O -1.91 0.32 2.31; Cl -0.24 -2.85 0.40; H -0.82 -1.31 -0.53"}]}], "rates": {"whole_spin": "singlet", "no_saddle": "The methods enter only by the reaction's free energy, so their agreement says nothing of the rate's error.", "°C": [100, 200, 300, 400], "log10_rate_constant_cm3_per_molecule_and_s": {"hard spheres": [-9.4, -9.4, -9.3, -9.3]}, "ωB97M-V_log10_chance_per_collision": [0.0, 0.0, 0.0, 0.0], "ωB97M-V_limited_at_300_°C_by": "the reactants' meeting, so this is only a ceiling, and the need to line up can make the real rate far lower"}, "doubts": ["A single product has to lose its energy in collisions, so at a reactor's low pressure the rate can be far lower, or the product may fall apart in another way.", "An open 5d shell has strong spin–orbit coupling, which is left out, and can move these energies by tens of kJ/mol.", "Some of these results are doubtful; see the notes after them."], "notes_on_the_results": {"doubts": ["The triplet saddle didn't converge in PW6B95-D3(BJ).", "The rate is the singlet path's, which the reactants in their lowest spins can reach only by a change of spin. That crossing wasn't calculated, and can make it far slower.", "The triplet path, which the reactants enter with no crossing, gives a log10 rate constant of -15.4 at 300 °C in ωB97M-V, which is what would remain if they never crossed on the way in."]}, "run_times": ["search over shapes, conformers and spins, with the learned potential OrbMol-v2, 3 runs (2 to 15 atoms): 10 to 102 s each on 4 vCPUs (AMD EPYC, Intel Xeon).", "ωB97X-D3(BJ) relaxations and vibrations, and single points in four functionals, in PySCF, 2 runs (13 to 15 atoms): 1,179 to 1,896 s each on 8 vCPUs (AMD EPYC).", "ωB97X-D3(BJ) relaxations and vibrations, and single points in four functionals, in PySCF (2 atoms): 8 s on 4 vCPUs (AMD EPYC).", "search for a reaction's path, with the learned potential OrbMol-v2, 3 runs (15 atoms): 193 to 439 s each on 16 vCPUs (AMD EPYC, Intel Xeon).", "ωB97X-D3(BJ) single points along a path, in PySCF (15 atoms): 1,076 s on 8 vCPUs (AMD EPYC).", "ωB97X-D3(BJ) saddle search and vibrations, and single points in four functionals, in PySCF (15 atoms): 4,781 s on 8 vCPUs (AMD EPYC).", "CCSD(T) in a triple-zeta basis, and MP2 in that and a quadruple-zeta one, in PySCF, 2 runs (13 to 15 atoms): 4,575 to 7,617 s each on 32 vCPUs (AMD EPYC).", "CCSD(T) in a triple-zeta basis, and MP2 in that and a quadruple-zeta one, in PySCF (2 atoms): 4 s on 4 vCPUs (AMD EPYC)."]}